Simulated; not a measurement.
{"material": "P6₃/mmc Cd(0001) on Cmcm AgCuS(001)", "family": "metals on semiconductors and insulators", "design": {"substrate": "AgCuS", "film": "Cd", "fit": 1}, "method": "One abrupt interface between two stoichiometric slabs in vacuum, at 0 K, with the film strained to the substrate. Each crystal was relaxed beforehand in r²SCAN+rVV10 in VASP. The learned potential PET-MAD ranked its faces and endings, and with D3 chose the arrangement, and but for a ferromagnet set the film's thinning and inner displacements and each slab's far face, which DFT holds as they are. r²SCAN+rVV10 in our DFT code (PAW, 480 eV, dipole correction) relaxed up to 6 Å on each side of the interface, and the same atoms of each slab alone, for up to three pairs of endings. The values are those of the pair with the highest work of separation less what its two cuts cost in the potential. Band edges are those of the unstrained bulk crystals in HSE06, plus any spin–orbit shift from r²SCAN in VASP, lined up by the atoms' potentials in each slab's middle, and followed to the interface along any field there.", "check_against_measurements": {"summary": "The barriers were compared with published measurements on 249 pairs, whatever face was measured and with a pair's two barriers related by its measured gap, and were 0.45 eV off for electrons and 0.53 for holes (root mean square), with the largest misses on wide gaps. Their differences between two substrates under one metal beat predicting none, though for electrons only narrowly without the gaps of over 5 eV, but those between two metals on one substrate didn't: they were 0.44 eV off against 0.38, though 70% of those measured at 0.2 eV or more had the right sign. The works were compared with those of 62 pairs, mostly from liquid drops on ceramics or glass and then raised by 28% (the median by which the solid metals' calculated surface energies exceed their liquids' measured surface tensions), and were 0.76 J/m² too high on average, most of all on nitrides, SiC and diamond, and their differences were worse than predicting none (1.04 against 0.54 J/m²). The dipole is unchecked. Where two metals' barriers were calculated to differ by 0.65 eV or more, the measured difference was typically a third of that, so a ranking of metals is the calculation's, and may not hold in real contacts. The 25 electron barriers that were calculated at 0.6 eV or less, with 1.5 eV or more for holes, were 0.5 eV too low on average. About a fifth of the library was added after this comparison: most of its magnets, ordered alloys and semimetals, every crystal of over 24 atoms, and those with Pr, Nd or a noble gas. Eleven electron barriers with those metals, seven of them Cr's, were then 0.77 eV off, or 0.43 without Cr on BN, which was 2.2 eV too low. Three more were stopped unfinished.", "properties": {"electron barrier": {"bar": "missed, with an error in a change of substrate of 0.63 eV, against a bar of 0.40 and 1.31 for predicting no change", "least_change_taken_as_resolved": "0.65 eV"}, "hole barrier": {"bar": "missed, with an error in a change of substrate of 0.80 eV, against a bar of 0.40 and 1.71 for predicting no change", "least_change_taken_as_resolved": "0.8 eV"}}, "failed": {"a barrier's change between two metals on one substrate": "an error of 0.44 eV, against a bar of 0.40 and 0.38 for predicting no change", "work of separation": "an error in a change of 1.04 J/m², against a bar of 0.45 and 0.54 for predicting no change"}}, "known_limit": "Against measurements of liquid metals on crystals with a gap, this method's works of separation did worse than predicting no change. They are those of ideal, clean faces, and can be many times the measured ones, above all on diamond, SiC and nitrides. Where a line on other endings gives only their values, their warnings weren't printed. Such an ending may have a field, charge in its bands, next to no gap or rearranged atoms, as about half of those in a test of junctions did.", "warnings": ["Nothing tests whether the two crystals would react, or whether this interface could be grown. Other faces, endings or oxygen contents can give very different values."], "caution": "Some of these results are doubtful; see the notes after them.", "substrate": {"formula": "AgCuS", "space_group": "Cmcm", "lattice_lengths_A": [3.934, 6.718, 8.112], "face": "(001)", "cells_in_the_ending": 4, "outer_planes_before_relaxing": "S, Ag₄ at 2.0 Å", "hse06_gap_eV": 1.13, "spin_orbit_coupling_included": true, "bare_ionisation_energy_eV": 5.54, "bare_electron_affinity_eV": 4.41}, "film": {"formula": "Cd", "space_group": "P6_3/mmc", "lattice_lengths_A": [2.981, 2.981, 5.549], "face": "(0001)", "cells_in_the_ending": 1, "outer_planes_before_relaxing": "Cd, Cd at 2.8 Å", "bare_work_function_eV": 3.88}, "fit": "7 cells of Cd(0001) on 4 of AgCuS(001), with [1-540] along [1-10], in 52.9 Å² and 107 atoms; the film is strained by −0.2% and −1.6% in the plane and +2.4% along its normal", "values": {"electron_barrier_eV": 0.81, "hole_barrier_eV": 0.32, "work_of_separation_J_per_m2": 1.15, "shortest_distance_across_A": 2.74, "interface_dipole_eV": -1.35}, "standard_errors": {"electron_barrier_eV": 0.2, "hole_barrier_eV": 0.2}, "definitions": {"electron_barrier_eV": "The substrate's conduction edge less the Fermi level.", "hole_barrier_eV": "The Fermi level less the substrate's valence edge.", "work_of_separation_J_per_m2": "The energy to part the interface into two relaxed slabs, with the film still strained.", "shortest_distance_across_A": "The shortest distance between an atom of the substrate and one of the film.", "interface_dipole_eV": "How far joining raises the film's levels against the substrate's, from where a common vacuum level puts them.", "standard_errors": "Rough allowances for tied endings, a field in a slab or charge in r²SCAN's bands. They aren't statistical, and leave out the method's own error."}, "search": ["the learned potential PET-MAD, with D3's dispersion, relaxed 64 placings of 3 pairs of endings, and has a work of separation of 1.25 J/m² for this one", "AgCuS(001) is made neutral by a partly filled outer plane, and ends, before relaxing and in 4 cells of its face, in S, Ag₄ at 2.0 Å", "Cd ends, before relaxing and in one cell of its face, in Cd, Cd at 2.8 Å"], "other_endings": ["in the same DFT with AgCuS ending in Cu₂S₂, Ag₄ at 2.0 Å, which ranks 0.18 J/m² behind: electron barrier 0.84 eV, hole barrier 0.29 eV, dipole −1.31 eV and work of separation 0.92 J/m²", "in the same DFT with AgCuS ending in Cu₄S₃, Ag₄ at 2.0 Å, which ranks 0.21 J/m² behind: electron barrier 0.84 eV, hole barrier 0.29 eV, dipole −1.63 eV and work of separation 0.93 J/m²"], "bonding": "shortest distance across 2.74 Å (Cd–S, the film's atom first); contacts within 1.17 times their covalent radii and 0.7 Å of both atoms' shortest: Cd–S 3.8 per nm² at 2.74–2.81 Å, Cd–Ag 24.6 per nm² at 2.77–3.05 Å", "structure": {"cell_A": [[7.785, 0.0, 0.0], [-3.81, 6.79, 0.0], [0.0, 0.0, 50.4]], "symbols": "Cu S Cu S Cu S Cu Ag Ag Ag Ag Cu S Cu S Cu S Cu S Ag Ag Ag Ag Cu S Cu S Cu S Cu S Ag Ag Ag Ag Cu S Cu S Cu S Cu S Ag Ag Ag Ag Cu S Cu S Cu S Cu S Ag Ag Ag Ag Cu S Cu S Cu S Cu S Ag Ag Ag Ag S Cd Cd Cd Cd Cd Cd Cd Cd Cd Cd Cd Cd Cd Cd Cd Cd Cd Cd Cd Cd Cd Cd Cd Cd Cd Cd Cd Cd Cd Cd Cd Cd Cd Cd Cd", "substrate_atoms": 72, "positions_from_the_learned_potential_A": [[2.59, 5.33, 7.74], [0.77, 6.33, 7.18], [4.03, 1.54, 7.69], [2.72, 3.16, 7.25], [-1.25, 5.89, 7.73], [-3.28, 6.32, 7.24], [1.42, 1.47, 7.53], [7.48, 0.45, 9.35], [4.67, 4.07, 8.99], [0.59, 6.5, 9.69], [1.48, 3.44, 9.35], [2.44, 5.42, 11.47], [4.44, 4.25, 11.46], [4.43, 2.03, 11.4], [6.41, 0.89, 11.48], [-1.41, 5.33, 11.38], [0.55, 4.16, 11.48], [0.66, 1.89, 11.45], [2.59, 0.76, 11.39], [0.0, 0.0, 13.35], [-1.9, 3.39, 13.35], [0.08, 6.79, 13.35], [1.99, 3.39, 13.35], [3.22, 4.95, 15.38], [1.26, 6.1, 15.38], [5.12, 1.56, 15.38], [3.16, 2.71, 15.38], [-0.67, 4.95, 15.38], [-2.63, 6.1, 15.38], [1.23, 1.56, 15.38], [-0.73, 2.71, 15.38], [0.0, 0.0, 17.41], [-1.9, 3.39, 17.41], [0.08, 6.79, 17.41], [1.99, 3.39, 17.41], [2.74, 5.23, 19.44], [4.71, 4.08, 19.44], [4.65, 1.84, 19.44], [6.61, 0.69, 19.44], [-1.15, 5.23, 19.44], [0.81, 4.08, 19.44], [0.76, 1.84, 19.44], [2.72, 0.69, 19.44], [0.0, 0.0, 21.46], [-1.9, 3.39, 21.46], [0.08, 6.79, 21.46], [1.99, 3.39, 21.46], [3.22, 4.95, 23.49], [1.26, 6.1, 23.49], [5.12, 1.56, 23.49], [3.16, 2.71, 23.49], [-0.67, 4.95, 23.49], [-2.63, 6.1, 23.49], [1.23, 1.56, 23.49], [-0.73, 2.71, 23.49], [0.04, 0.04, 25.53], [5.74, 3.51, 25.5], [3.76, 0.05, 25.54], [1.97, 3.29, 25.57], [2.31, 5.39, 27.35], [4.3, 4.34, 27.49], [4.22, 2.1, 27.32], [6.14, 0.88, 27.09], [-1.6, 5.54, 27.43], [0.32, 4.36, 27.12], [0.28, 2.08, 27.57], [2.27, 0.98, 27.51], [6.19, 0.23, 29.57], [5.27, 3.41, 29.63], [3.37, 0.99, 29.78], [0.48, 5.0, 29.62], [-0.19, 2.42, 29.9], [-1.8, 5.63, 43.22], [-1.26, 4.02, 40.37], [-1.8, 5.63, 37.56], [-1.23, 4.05, 34.85], [-1.84, 5.73, 31.38], [-0.19, 0.78, 43.22], [4.33, 5.96, 40.37], [-0.19, 0.78, 37.56], [4.38, 5.9, 34.4], [-0.18, 0.75, 32.0], [3.19, 4.66, 43.22], [3.74, 3.05, 40.37], [3.2, 4.66, 37.56], [3.73, 3.08, 34.97], [3.09, 4.62, 30.98], [5.39, 2.72, 43.22], [5.94, 1.11, 40.37], [5.4, 2.72, 37.56], [5.96, 1.09, 34.68], [5.25, 2.96, 32.36], [0.99, 6.6, 43.22], [1.54, 4.99, 40.37], [0.99, 6.6, 37.56], [1.6, 5.01, 34.73], [0.96, 6.68, 32.02], [0.4, 3.69, 43.22], [0.94, 2.08, 40.37], [0.4, 3.69, 37.56], [0.93, 2.05, 34.86], [0.38, 3.79, 32.25], [2.6, 1.75, 43.22], [3.14, 0.14, 40.37], [2.6, 1.75, 37.56], [3.16, 0.12, 34.82], [2.55, 1.89, 32.3]], "relaxed_positions_A": [[2.59, 5.33, 7.74], [0.77, 6.33, 7.18], [4.03, 1.54, 7.69], [2.72, 3.16, 7.25], [-1.25, 5.89, 7.73], [-3.28, 6.32, 7.24], [1.42, 1.47, 7.53], [7.48, 0.45, 9.35], [4.67, 4.07, 8.99], [0.59, 6.5, 9.69], [1.48, 3.44, 9.35], [2.44, 5.42, 11.47], [4.44, 4.25, 11.46], [4.43, 2.03, 11.4], [6.41, 0.89, 11.48], [-1.41, 5.33, 11.38], [0.55, 4.16, 11.48], [0.66, 1.89, 11.45], [2.59, 0.76, 11.39], [0.0, 0.0, 13.35], [-1.9, 3.39, 13.35], [0.08, 6.79, 13.35], [1.99, 3.39, 13.35], [3.22, 4.95, 15.38], [1.26, 6.1, 15.38], [5.12, 1.56, 15.38], [3.16, 2.71, 15.38], [-0.67, 4.95, 15.38], [-2.63, 6.1, 15.38], [1.23, 1.56, 15.38], [-0.73, 2.71, 15.38], [0.0, 0.0, 17.41], [-1.9, 3.39, 17.41], [0.08, 6.79, 17.41], [1.99, 3.39, 17.41], [2.74, 5.23, 19.44], [4.71, 4.08, 19.44], [4.65, 1.84, 19.44], [6.61, 0.69, 19.44], [-1.15, 5.23, 19.44], [0.81, 4.08, 19.44], [0.76, 1.84, 19.44], [2.72, 0.69, 19.44], [0.0, 0.0, 21.46], [-1.9, 3.39, 21.46], [0.08, 6.79, 21.46], [1.99, 3.39, 21.46], [3.22, 4.95, 23.49], [1.26, 6.1, 23.49], [5.12, 1.56, 23.49], [3.16, 2.71, 23.49], [-0.67, 4.95, 23.49], [-2.63, 6.1, 23.49], [1.23, 1.56, 23.49], [-0.73, 2.71, 23.49], [0.14, 0.04, 25.58], [5.75, 3.51, 25.5], [3.84, -0.01, 25.58], [2.04, 3.19, 25.64], [2.28, 5.44, 27.32], [4.27, 4.34, 27.47], [4.24, 2.09, 27.31], [6.17, 0.9, 27.08], [-1.59, 5.49, 27.4], [0.35, 4.33, 27.1], [0.34, 2.06, 27.62], [2.32, 0.94, 27.54], [6.24, 0.21, 29.57], [5.22, 3.48, 29.63], [3.42, 0.98, 29.82], [0.47, 5.02, 29.62], [-0.23, 2.44, 29.87], [-1.81, 5.64, 43.33], [-1.26, 4.02, 40.48], [-1.8, 5.64, 37.67], [-1.25, 4.05, 34.86], [-1.82, 5.7, 31.52], [-0.2, 0.79, 43.33], [4.32, 5.96, 40.48], [-0.2, 0.79, 37.67], [4.35, 5.95, 34.65], [-0.15, 0.75, 32.03], [3.19, 4.67, 43.33], [3.73, 3.05, 40.48], [3.19, 4.67, 37.67], [3.74, 3.08, 35.02], [3.1, 4.62, 31.1], [5.39, 2.73, 43.33], [5.93, 1.11, 40.48], [5.39, 2.73, 37.67], [5.94, 1.1, 34.69], [5.32, 2.87, 32.33], [0.99, 6.61, 43.33], [1.53, 4.99, 40.48], [0.99, 6.61, 37.67], [1.57, 5.01, 34.83], [1.0, 6.63, 32.04], [0.39, 3.7, 43.33], [0.94, 2.08, 40.48], [0.4, 3.7, 37.67], [0.93, 2.08, 34.96], [0.41, 3.76, 32.27], [2.59, 1.76, 43.33], [3.14, 0.14, 40.48], [2.6, 1.76, 37.67], [3.15, 0.13, 34.94], [2.57, 1.85, 32.36]], "largest_force_eV_per_A": 0.036}, "notes_on_the_results": {"warnings": ["Alone, the slab of AgCuS has states deep in its gap, as a face that isn't fully reconstructed does. Its bare levels, the dipole and the work may therefore be far from a real surface's.", "The Fermi level has reached r²SCAN's own valence band, whose carriers hold it back, so the barriers are less sure. The edges are read just behind the relaxed atoms.", "The interface has rearranged, moving an atom of Ag in AgCuS by 2.2 Å. The work includes that, and another search could end elsewhere."]}, "run_times": ["structure search with the learned potential PET-MAD and D3 (107 atoms): 490 s on 16 vCPUs (AMD EPYC).", "r²SCAN+rVV10 potentials and edges of a bulk crystal in our DFT code (6 atoms): 9 s on 16 vCPUs (AMD EPYC).", "HSE06 band edges of a bulk crystal in our DFT code (6 atoms): 13 s on 16 vCPUs (AMD EPYC).", "r²SCAN+rVV10 relaxation of a slab in our DFT code, 7 runs (35 to 107 atoms): 52 to 780 s each on 16 vCPUs (AMD EPYC, Intel Xeon).", "r²SCAN+rVV10 single point of a slab in our DFT code, 3 runs (107 atoms): 170 to 305 s each on 60 vCPUs (AMD EPYC).", "r²SCAN+rVV10 single point of a slab in our DFT code, 4 runs (35 to 72 atoms): 68 to 210 s each on 16 vCPUs (AMD EPYC)."]}